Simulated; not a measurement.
{"material": "amorphous Si₆₃Ta₃₇ oxynitride with 12% N", "family": "silicate, aluminate and oxynitride glasses", "design": {"Al": 0, "Mg": 0, "Sr": 0, "La": 0, "Y": 0, "Sc": 0, "Ta": 37, "Ti": 0, "nitrogen": 12}, "nominal_atomic_percent": {"Si": 20.58, "Ta": 12.09, "O": 59.25, "N": 8.08}, "method": "One small cell of this glass, which a learned potential quenched from the melt. r²SCAN in the DFT code relaxed the atoms without spin, in a cell whose volume the potential had set, and HSE06 was run on the result. A gap lies between a cell's highest filled and lowest empty levels at Γ, so tail and defect states count. The formation energy is from the elements' crystals and O₂ and N₂ molecules, with no correction. The quench is many orders of magnitude faster than any real melt's, and the glass has no hydrogen or pores, so a deposited film may be denser or lighter. This composition may crystallise, unmix or lose nitrogen when it is really melted.", "check_against_measurements": "None of these values has been checked against measurements.", "atoms_in_the_cell": {"N": 6, "O": 48, "Si": 16, "Ta": 10}, "shows_crystalline_order": false, "formation_energy_ev_per_atom": -2.67, "r2scan_gap_ev": 2.705, "hse06_gap_ev": 3.601, "relaxation": {"converged": true, "steps": 11, "energy_change_ev": -0.247, "largest_force_left_ev_per_angstrom": 0.044}, "structure_from_the_learned_potential": {"cubic_cell_side_angstrom": 10.698, "positions_angstrom": {"N": [[7.992, 6.701, 3.818], [4.451, 3.509, 1.109], [2.367, 2.844, 9.919], [6.766, 2.552, 1.44], [10.454, 5.569, 9.75], [5.218, 3.313, 6.495]], "O": [[8.042, 4.551, 10.531], [4.711, 0.784, 0.562], [6.792, 7.38, 8.881], [3.091, 2.739, 4.484], [10.341, 4.97, 6.969], [1.619, 5.223, 1.132], [4.593, 1.375, 2.967], [7.262, 9.997, 4.884], [9.532, 0.336, 5.208], [7.653, 9.481, 7.448], [9.491, 9.095, 3.576], [9.926, 2.391, 3.619], [3.217, 0.619, 8.542], [1.274, 1.047, 4.75], [9.019, 6.615, 1.304], [10.155, 2.851, 10.68], [6.53, 5.59, 1.74], [7.947, 4.097, 6.269], [5.184, 5.76, 10.117], [3.237, 8.111, 5.986], [5.957, 0.231, 9.131], [1.817, 7.005, 7.935], [4.447, 6.748, 7.837], [9.006, 3.378, 8.465], [2.078, 2.148, 2.102], [2.301, 2.652, 7.247], [5.235, 9.865, 6.425], [4.632, 8.493, 9.808], [8.732, 0.945, 9.616], [2.502, 9.941, 10.662], [6.038, 5.329, 4.969], [7.12, 1.186, 6.885], [0.053, 0.201, 0.471], [0.259, 6.587, 2.99], [10.219, 2.552, 6.217], [8.203, 0.61, 2.837], [9.269, 7.676, 8.274], [0.578, 1.234, 8.803], [1.772, 10.266, 2.435], [3.674, 10.059, 4.328], [0.702, 8.307, 0.797], [6.239, 3.051, 9.415], [8.694, 4.366, 2.567], [7.438, 7.154, 6.337], [2.944, 5.441, 6.122], [6.918, 2.883, 4.325], [10.468, 7.318, 5.94], [5.484, 7.901, 4.641]], "Si": [[9.457, 4.144, 9.901], [5.234, 7.094, 9.204], [8.001, 5.822, 2.332], [5.15, 1.996, 1.598], [10.27, 1.304, 10.082], [1.239, 9.885, 0.969], [3.121, 6.831, 6.945], [8.608, 10.374, 4.07], [4.415, 8.999, 5.284], [10.486, 1.615, 4.925], [9.357, 3.703, 6.895], [7.762, 7.913, 7.731], [6.676, 6.811, 4.929], [6.784, 10.352, 6.391], [6.482, 3.868, 5.574], [2.098, 1.833, 8.64]], "Ta": [[0.19, 6.515, 0.967], [6.146, 4.325, 0.287], [9.829, 7.375, 4.226], [4.178, 10.369, 9.862], [0.0, 6.502, 7.962], [8.057, 2.572, 2.903], [2.755, 0.91, 3.526], [7.153, 1.575, 8.762], [3.436, 3.568, 6.069], [2.507, 3.507, 0.898]]}}, "structure_relaxed_by_dft": {"cubic_cell_side_angstrom": 10.698, "positions_angstrom": {"N": [[7.998, 6.754, 3.786], [4.475, 3.494, 1.057], [2.335, 2.938, 9.921], [6.787, 2.569, 1.438], [10.463, 5.571, 9.735], [5.15, 3.375, 6.45]], "O": [[8.072, 4.514, 10.531], [4.74, 0.763, 0.578], [6.752, 7.4, 8.849], [3.087, 2.763, 4.441], [10.309, 4.999, 6.953], [1.585, 5.238, 1.126], [4.607, 1.379, 2.965], [7.275, 9.962, 4.897], [9.5, 0.417, 5.22], [7.686, 9.516, 7.469], [9.528, 9.152, 3.595], [9.94, 2.417, 3.587], [3.277, 0.651, 8.616], [1.272, 1.062, 4.726], [9.042, 6.603, 1.306], [10.175, 2.842, 0.013], [6.533, 5.597, 1.686], [7.918, 4.064, 6.319], [5.198, 5.722, 10.061], [3.216, 8.107, 5.954], [6.002, 0.099, 9.191], [1.763, 7.072, 7.907], [4.403, 6.75, 7.824], [9.096, 3.343, 8.471], [2.135, 2.081, 2.033], [2.289, 2.601, 7.253], [5.255, 9.784, 6.446], [4.588, 8.449, 9.827], [8.769, 0.923, 9.622], [2.496, 9.962, 0.002], [6.081, 5.334, 4.944], [7.038, 1.172, 6.897], [0.054, 0.215, 0.529], [0.314, 6.636, 2.987], [10.263, 2.606, 6.188], [8.156, 0.624, 2.87], [9.247, 7.67, 8.268], [0.629, 1.207, 8.857], [1.789, 10.222, 2.473], [3.693, 10.105, 4.378], [0.711, 8.315, 0.776], [6.29, 2.961, 9.385], [8.667, 4.394, 2.631], [7.409, 7.199, 6.317], [2.863, 5.441, 6.134], [6.912, 2.856, 4.343], [10.403, 7.305, 5.901], [5.456, 7.887, 4.607]], "Si": [[9.491, 4.117, 9.897], [5.203, 7.083, 9.186], [7.99, 5.825, 2.309], [5.18, 1.998, 1.603], [10.288, 1.296, 10.108], [1.241, 9.902, 1.004], [3.073, 6.833, 6.926], [8.608, 10.402, 4.09], [4.408, 8.984, 5.278], [10.49, 1.657, 4.889], [9.354, 3.688, 6.905], [7.746, 7.932, 7.72], [6.671, 6.834, 4.906], [6.783, 10.328, 6.394], [6.466, 3.868, 5.574], [2.131, 1.852, 8.678]], "Ta": [[0.213, 6.529, 0.985], [6.161, 4.303, 0.26], [9.824, 7.406, 4.185], [4.176, 10.338, 9.917], [10.668, 6.493, 7.957], [8.061, 2.582, 2.916], [2.772, 0.917, 3.516], [7.144, 1.451, 8.793], [3.371, 3.569, 6.051], [2.53, 3.52, 0.913]]}}, "run_times": ["a learned potential's quench at 7 K/ps in LAMMPS, 4 melts to a run, 4 runs (398 to 401 atoms): 3,305 to 4,021 s each on 4 vCPUs (AMD EPYC).", "a learned potential's quench of 6 small cells in LAMMPS (80 atoms): 174 s on 4 vCPUs (AMD EPYC).", "r²SCAN relaxation, 6 runs (79 to 80 atoms): 81 to 176 s each on 16 vCPUs (Intel Xeon).", "r²SCAN single point, 6 runs (79 to 80 atoms): 7 to 25 s each on 16 vCPUs (Intel Xeon).", "HSE06 single point, 6 runs (79 to 80 atoms): 20 to 44 s each on 16 vCPUs (Intel Xeon)."]}